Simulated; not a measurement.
{"series": "The size of Sb on a site of Si in crystals with a gap, at the charge +1", "what_changes": "the host", "about": "These values are gathered from the members' own records, and the series may have further members that aren't given here. A pair of members is compared in the methods that have both. The methods disagree on it if two put it in opposite orders, each by more than any stated margin, and it's otherwise too close to tell if one is within that margin. Signs are counted likewise. A percentage is null where the mean size is within the margin. Agreement between methods doesn't show that they're right.", "quantities": [{"quantity": "the relaxation volume with the Fermi level tied to the conduction band's edge, in Å³", "methods_and_checks": ["Plane-wave PAW DFT, from supercells' stresses, with each method on its own lattice. Against measurements, and as a share of their mean size, HSE06 missed the volumes of 12 dopants in Si, Ge, GaAs and diamond by 20% on average, the pressure shifts of 16 levels in Si, Ge, GaAs and InP by 19%, and the traceless dipoles of 6 defects in Si and diamond by 26%, with every clear sign right. Most of those levels' shifts are largely the band's own. No other host was checked, and so no oxide or nitride."], "members": [{"member": "SiGe ordered as zinc blende", "HSE06": 10.7, "DD-r²SCAN": 11.0, "r²SCAN": 11.1}, {"member": "orthorhombic Si2N2O", "HSE06": 16.3, "DD-r²SCAN": 16.7, "r²SCAN": 17.0}, {"member": "silicon", "HSE06": 8.8, "DD-r²SCAN": 9.1, "r²SCAN": 9.2}, {"member": "α-quartz", "note": "This volume may depend on the supercell."}, {"member": "β-Si3N4", "HSE06": 11.9, "DD-r²SCAN": 11.8, "r²SCAN": 12.2}]}]}